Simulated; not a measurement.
{"property": "ideal tensile strength", "host": "Cu", "host_structure": "fcc", "load": "tension along [1 1 0]", "guest": "Ca on 1 of 16 Cu sites", "cell": "Cu15Ca", "series": ["The ideal strength of fcc Cu in tension along [1 1 0], with a guest on 1 of 16 Cu sites", "The ideal strength of fcc Cu in tension along [1 1 0], by its share of Ca on Cu sites"], "definition": "The crystal is stretched along [1 1 0], which is z, with its atoms and the other five stresses relaxed. The x axis is along [0 0 1]. The guests form an ordered, neutral superlattice, whether or not so much would dissolve. Its planes of guests can set the peak, so a random solution's strength may be quite different. The ideal strength is the first peak of the true stress against the engineering strain, along a path that keeps the cell's periodicity and the symmetry that the load leaves. It is an upper bound for a crystal with no defects, and real ones usually fail far below it.", "method": "r²SCAN, PBEsol and RPBE each relaxed the crystal and followed its own path, in VASP 6.6.1 (a patched build), in a cell of 16 atoms with 729 k-points and Methfessel–Paxton smearing of 0.5 eV. All values are from plane waves to 600 eV and the PAW datasets Cu_GW and Ca_sv_GW. Stresses were corrected for the basis's Pulay stress. An optimiser of ours relaxed whatever the load's symmetry leaves free, until what was left should change the stress by about 1% or 0.02 GPa, though a point, even the peak, can be some 6% high where the crystal is about to give way. The highest point was then nudged, within that symmetry, and relaxed again more tightly. A fall of under 2% or 0.12 GPa isn't counted as a peak. The peak is the highest calculated point, so its strain can be off by half a step, and its stress can be about 2% low. The runs had no spin. With no load, the cell was also relaxed from a shake, which found nothing over 0.015 eV lower. The pure host's path, on its own usual k-mesh, was tested near its highest stress, and further back if it was unstable there. The test took the phonons by finite displacements (Phonopy), at the 32 wavevectors of a supercell of 32 atoms with 288 k-points, and long waves in every direction from the elastic constants under that stress. It misses instabilities at other wavevectors, and any that has healed by that strain. Wavevectors are in the conventional cell's reciprocal vectors. There is no spin–orbit coupling, zero-point motion or temperature.", "known_errors": "Values of this sort haven't been checked against measurements. In a sample of cases, a finer k-mesh with less smearing moved most peaks by under 1%, but several metals' by up to 7%. Where a curve pauses, the mesh can also decide whether that pause counts as the first peak, and so change the value severalfold. Single points in a second code, our DFT code, on the same structures gave most peak stresses within 2%, and all over 1 GPa within 6%. A metal's first slope is less certain than its peak. In tests of a metal with a guest, the finer mesh moved changes from the pure host of under 20% by up to 2 percentage points, so a smaller change means little.", "peak_stress_GPa": {"r2SCAN": 3.12, "PBEsol": 3.41, "RPBE": 2.5}, "agreement": "The methods span 0.91 GPa, or 30% of their mean size.", "strain_at_the_peak_percent": {"r2SCAN": 6.1, "PBEsol": 6.2, "RPBE": 6.2}, "how_the_path_ends": {"r2SCAN, PBEsol and RPBE": "The stress passes through a smooth peak."}, "earlier_instability": "Whether a distortion that the path forbids sets in earlier wasn't tested. In r²SCAN, in the pure host, no tested phonon or long wave is clearly unstable at a strain of 6.2%, where the stress is 98% of its highest.", "pure_host_peak_stress_on_the_same_k_points_GPa": {"r2SCAN": 5.43, "PBEsol": 5.67, "RPBE": 4.43}, "change_from_the_pure_host_percent": {"r2SCAN": -42.7, "PBEsol": -39.9, "RPBE": -43.6}, "agreement_on_the_change": "The methods agree on the sign. They span 3.7 percentage points, or 9% of their mean size.", "unstrained_crystal": {"space_group": "Im-3m (229)", "conventional_cell_to_which_the_indices_refer_as_a_mean_over_the_supercell": {"r2SCAN": {"a_ang": 3.671}, "PBEsol": {"a_ang": 3.654}, "RPBE": {"a_ang": 3.777}}, "volume_that_the_guest_adds_good_to_about_1_r2SCAN_ang3": 15.3, "structure_r2SCAN": {"cell_ang": [[3.671, 0.0, 5.191], [3.671, -5.191, 0.0], [3.671, 5.191, 0.0]], "atoms_ang": ["Cu 1.911 1.351 1.351", "Cu 3.671 2.596 2.596", "Cu 5.430 3.840 3.840", "Cu 1.911 -1.351 1.351", "Cu 3.671 0.000 2.488", "Cu 5.582 1.351 3.840", "Cu 3.671 2.488 0.000", "Cu 3.671 -2.596 2.596", "Cu 5.582 -1.351 3.840", "Cu 3.671 0.000 0.000", "Cu 5.430 1.351 1.351", "Cu 5.430 -3.840 3.840", "Cu 3.671 -2.488 0.000", "Cu 5.430 -1.351 1.351", "Cu 7.342 0.000 2.703", "Ca 0.000 0.000 0.000"]}}, "path_r2SCAN": {"columns": ["strain_percent", "stress_GPa", "energy_meV_per_atom", "volume_change_percent", "strain_along_x_percent", "strain_along_y_percent", "the_Cu–Cu_bond_that_stretches_most_ang"], "rows": ["0.0 | 0.02 | 0.0 | 0.0 | 0.0 | 0.0 | 2.488", "1.0 | 0.99 | 0.4 | 0.3 | -0.8 | 0.1 | 2.519", "2.5 | 2.13 | 2.3 | 0.6 | -2.2 | 0.4 | 2.568", "3.8 | 2.73 | 4.5 | 0.9 | -3.4 | 0.6 | 2.61", "4.4 | 2.9 | 5.8 | 1.0 | -4.0 | 0.8 | 2.632", "5.0 | 3.04 | 7.2 | 1.1 | -4.6 | 0.9 | 2.655", "6.1 | 3.12 | 9.8 | 1.2 | -5.8 | 1.2 | 2.698", "7.5 | 2.99 | 12.9 | 1.2 | -7.4 | 1.7 | 2.748", "10.0 | 2.21 | 17.7 | 1.2 | -10.6 | 2.9 | 2.843"]}, "path_PBEsol_strain_percent_and_stress_GPa": "0.0 0.04; 1.0 1.07; 2.5 2.29; 3.8 2.94; 4.4 3.12; 5.0 3.28; 6.2 3.41; 7.5 3.28; 10.0 2.65", "path_RPBE_strain_percent_and_stress_GPa": "0.0 0.0; 1.0 0.83; 2.5 1.7; 5.0 2.39; 6.2 2.5; 7.5 2.43; 10.0 1.87", "at_the_highest_stress_r2SCAN": {"space_group": "Fmmm (69)", "stresses_xx_yy_zz_yz_xz_xy_GPa_tension_positive": [0.01, 0.01, 3.12, 0.0, 0.0, 0.0], "bonds_in_the_cell_with_their_lengths_unstrained_and_here_ang": ["4 Cu–Cu: 2.70 to 2.93", "2 Cu–Cu: 2.49 to 2.70", "4 Cu–Cu: 2.60 to 2.76", "2 Cu–Ca: 2.70 to 2.81", "4 Cu–Cu: 2.49 to 2.59", "4 Cu–Cu: 2.70 to 2.74", "6 Cu–Cu: 2.49 to 2.52", "7 more sets", "8 Cu–Cu: 2.60 to 2.55", "8 Cu–Cu: 2.49 to 2.44", "8 Cu–Cu: 2.70 to 2.64"], "structure": {"cell_ang": [[3.456, 0.0, 5.509], [3.456, -5.256, 0.0], [3.456, 5.256, 0.0]], "atoms_ang": ["Cu 1.806 1.371 1.464", "Cu 3.456 2.628 2.754", "Cu 5.107 3.885 4.045", "Cu 1.806 -1.371 1.464", "Cu 3.456 0.000 2.698", "Cu 5.262 1.371 4.045", "Cu 3.456 2.522 0.000", "Cu 3.456 -2.628 2.754", "Cu 5.262 -1.371 4.045", "Cu 3.456 0.000 0.000", "Cu 5.107 1.371 1.464", "Cu 5.107 -3.885 4.045", "Cu 3.456 -2.522 0.000", "Cu 5.107 -1.371 1.464", "Cu 6.912 0.000 2.811", "Ca 0.000 0.000 0.000"]}}, "run_times": ["r²SCAN relaxation of the crystal, in VASP, 2 runs (1 atoms): 19 to 227 s each on 16 vCPUs (AMD EPYC).", "r²SCAN relaxations of the crystal with its guest, in VASP (16 atoms): 1,302 s on 32 vCPUs (Intel Xeon).", "r²SCAN relaxations along the path, in VASP, 5 runs (16 atoms): 1,248 to 2,109 s each on 32 vCPUs (AMD EPYC, Intel Xeon).", "r²SCAN relaxations along the path, in VASP, 3 runs (1 atoms): 494 to 1,448 s each on 16 vCPUs (AMD EPYC).", "r²SCAN phonons and stiffness of the unstrained crystal, in VASP (32 atoms): 7,975 s on 32 vCPUs (AMD EPYC).", "r²SCAN phonons and stiffness of the strained crystal, in VASP (32 atoms): 3,327 s on 32 vCPUs (AMD EPYC).", "PBEsol relaxation of the crystal, in VASP (16 atoms): 279 s on 32 vCPUs (Intel Xeon).", "PBEsol relaxations along the path, in VASP, 4 runs (16 atoms): 1,209 to 3,312 s each on 32 vCPUs (AMD EPYC, Intel Xeon).", "RPBE relaxation of the crystal, in VASP (16 atoms): 476 s on 32 vCPUs (AMD EPYC).", "RPBE relaxations along the path, in VASP, 2 runs (16 atoms): 1,529 to 1,562 s each on 32 vCPUs (AMD EPYC).", "PBEsol relaxation of the crystal, in VASP (1 atoms): 31 s on 16 vCPUs (AMD EPYC).", "PBEsol relaxations along the path, in VASP (1 atoms): 369 s on 16 vCPUs (AMD EPYC).", "RPBE relaxation of the crystal, in VASP (1 atoms): 19 s on 16 vCPUs (AMD EPYC).", "RPBE relaxations along the path, in VASP (1 atoms): 271 s on 16 vCPUs (AMD EPYC)."]}